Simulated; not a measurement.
{"formula": "Gd4Zr3O12", "space_group": "P-1", "property": "dielectric response", "method": {"name": "PBEsol perturbation theory, at 0 K, in its magnetic order", "program": "dft", "known_error": "In our tests of PBEsol on magnetic insulators, nearly all with a U, the electronic permittivity was typically 17% above the measured one (17 crystals, whose mean errors ran from 5 to 40%), and the static one typically 15% off, mostly too high, and at worst by about 43% (19, many measured at room temperature)."}, "notes": ["The indices and the reflectance, at normal incidence, hold well below the gap and above the vibrations, and the polarisability is by Clausius and Mossotti's relation. A single permittivity is a mean over directions, and the single index and the reflectance follow from the mean electronic permittivity. The principal indices are listed lowest first, and the birefringence is their spread.", "Tensors have x along a and y in the plane of a and b, and a Born tensor is that of the atom at its site's listed position, with a row for each direction of the field. An element's sites are numbered in the structure's order.", "The listed frequencies are harmonic, at Γ and transverse, with each degenerate set given once. Stability away from Γ wasn't calculated.", "The remaining notes are on the crystal's structure and ground state.", "The gap in r²SCAN is typically 20 to 30% too narrow, by our tests.", "r²SCAN can choose the wrong magnetic order, or give one to a crystal that really has none."], "caution": "The crystal's structure or ground state is in some doubt; see the notes after the results.", "values": {"static_permittivity": 20.7, "electronic_permittivity": 4.85, "ionic_permittivity": 15.9, "refractive_index": 2.2, "principal_refractive_indices": [2.173, 2.207, 2.227], "birefringence": 0.054, "reflectance_below_the_gap": 0.141, "electronic_polarisability_Å3_per_formula_unit": 34.2, "static_permittivity_tensor": [[19.2, 1.5, -0.7], [1.5, 21.9, -1.2], [-0.7, -1.2, 21.0]], "electronic_permittivity_tensor": [[4.83, 0.03, -0.08], [0.03, 4.94, -0.01], [-0.08, -0.01, 4.78]], "born_charges_e": [{"site": "Gd1", "mean": 3.94, "tensor": [[4.05, -0.02, -0.22], [-0.27, 4.2, 0.19], [-0.11, 0.19, 3.58]]}, {"site": "Gd2", "mean": 3.99, "tensor": [[3.88, -0.14, 0.36], [-0.14, 3.76, -0.09], [0.37, -0.12, 4.34]]}, {"site": "Zr1", "mean": 5.67, "tensor": [[5.78, -0.45, -0.65], [-0.44, 6.0, -0.63], [-1.09, 0.05, 5.25]]}, {"site": "Zr2", "mean": 5.12, "tensor": [[5.08, 0.67, -0.19], [0.94, 5.32, 0.28], [-0.12, 0.02, 4.97]]}, {"site": "O1", "mean": -2.72, "tensor": [[-2.34, -0.06, -0.11], [0.03, -3.46, -1.16], [-0.04, -1.3, -2.35]]}, {"site": "O2", "mean": -2.61, "tensor": [[-2.06, 0.38, -0.35], [0.4, -2.92, 0.44], [-0.28, 0.49, -2.85]]}, {"site": "O3", "mean": -2.61, "tensor": [[-2.51, 0.08, -0.05], [0.17, -2.89, 0.55], [0.09, 0.61, -2.42]]}, {"site": "O4", "mean": -2.67, "tensor": [[-3.32, -0.52, 0.11], [-0.48, -2.28, 0.1], [0.07, -0.02, -2.42]]}, {"site": "O5", "mean": -2.63, "tensor": [[-2.43, -0.25, 0.18], [-0.35, -2.62, -0.13], [0.07, 0.03, -2.86]]}, {"site": "O6", "mean": -2.66, "tensor": [[-3.23, 0.07, 0.59], [-0.07, -2.13, 0.14], [0.47, 0.08, -2.61]]}], "infrared_active_frequencies_cm-1": [100, 118, 126, 132, 164, 179, 191, 202, 227, 262, 263, 285, 314, 325, 335, 336, 361, 372, 379, 401, 407, 470, 490, 505, 547, 555, 644], "permittivity_that_each_adds": [0.15, 0.91, 0.14, 0.39, 0.3, 0.79, 0.93, 0.51, 0.63, 1.59, 1.39, 0.73, 2.12, 1.19, 0.52, 0.84, 0.9, 0.13, 0.7, 0.01, 0.49, 0.06, 0.24, 0.03, 0.04, 0.07, 0.05], "other_optical_frequencies_cm-1": [100, 110, 118, 130, 152, 168, 176, 214, 241, 276, 286, 293, 311, 336, 348, 378, 382, 403, 420, 442, 463, 480, 505, 537, 598, 649, 699], "highest_polar_longitudinal_frequency_cm-1": 687}, "structure": {"cell": {"a": 6.37, "b": 6.435, "c": 6.637, "alpha": 99.89, "beta": 98.14, "gamma": 99.83}, "sites": [["Gd", "2i", 0.3004, 0.1345, 0.6091], ["Gd", "2i", 0.3849, 0.6998, 0.8666], ["Zr", "1a", 0, 0, 0], ["Zr", "2i", 0.1525, 0.601, 0.3321], ["O", "2i", 0.0152, 0.6806, 0.8765], ["O", "2i", 0.0785, 0.9068, 0.2992], ["O", "2i", 0.1688, 0.4316, 0.5743], ["O", "2i", 0.312, 0.0637, 0.9406], ["O", "2i", 0.4078, 0.8094, 0.5629], ["O", "2i", 0.4126, 0.5842, 0.1814]], "relaxed_in": "r²SCAN", "starting_structure": "a guess, made by putting other elements into another crystal's structure, and relaxing or resizing it with learned potentials"}, "ground_state": {"method": "r²SCAN", "program": "dft", "energy_above_hull_meV_per_atom": 0, "magnetic_order": "antiferromagnetic", "kind_of_order_is_decided_in_this_method": false}, "notes_on_the_results": {"notes": ["Perturbation theory here doesn't take r²SCAN with spin, so the crystal was relaxed again in PBEsol. These results are for that crystal, and the structure that is given is the one from which it began. The new cell is 2.0% smaller, and its gap on the k-mesh is 3.52 eV.", "Of the 15.9 that the ions add to the mean permittivity, 2.12 comes from the vibration at 314 cm⁻¹ (kinetic energy 81% O and 12% Zr), 1.59 from that at 262 cm⁻¹ (67% O, 22% Zr and 11% Gd) and 1.39 from that at 263 cm⁻¹ (52% Zr, 37% O and 12% Gd). The lowest vibration that adds 0.1 or more is at 100 cm⁻¹ (67% Gd, 21% Zr and 12% O), and adds 0.15. The polar vibrations' mean frequency, weighted by what each adds and taken over inverse squares, is 225 cm⁻¹.", "The lowest optical vibration's kinetic energy is 72% Gd and 19% Zr, and the highest one's 99% O.", "The structure's symmetry forbids piezoelectricity.", "The remaining notes are on the crystal's structure and ground state.", "Learned potentials relaxed some other structures of this formula and put them higher, and DFT didn't calculate them, so one may still be lower.", "The magnetic order is undecided, since the lowest states are too close to rank with confidence."]}, "run_times": {"this_property": ["PBEsol single point, 2 runs (38 atoms, spin-polarised): 38 s (96 k-points) and 43 s (24 k-points) on 16 vCPUs.", "PBEsol relaxation (38 atoms, 24 k-points, spin-polarised, 7 steps): 76 s on 16 vCPUs (AMD EPYC).", "PBEsol single point with band energies, 2 runs (38 atoms, 96 k-points, spin-polarised): 87 s (bands at 108 k-points) and 3.7 min (bands at 53 k-points) on 16 vCPUs.", "PBEsol DFPT Γ-point phonons, permittivity and Born charges with their ground state (38 atoms, 24 k-points, 32-point k-mesh for the field's response in a reduced basis, spin-polarised): 2.4 h on 16 vCPUs (AMD EPYC).", "Together these used 40 vCPU-hours."]}}